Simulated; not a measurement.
{"property": "cleavage", "host": "GaP", "host_structure": "wurtzite", "plane": "(0 0 0 1)", "series": ["The cleavage of wurtzite GaP", "The cleavage of wurtzite crystals on (0 0 0 1)"], "definition": "The work of separation is the energy to part the crystal at a cut, per unit area, and so is the sum of the two new faces' energies. The rigid one moves the two sides apart with no atom relaxed, and the traction is its slope with the opening. The cut is the one with the lowest relaxed work that was found in the plane's own cell, and the lowest work also counts any wider cell that was searched. Griffith's toughness is the stress intensity at which a sharp mode-I crack on this plane releases the lowest work, by anisotropic elasticity in plane strain. It is given as a range over the directions of the crack's front. It leaves out lattice trapping and plastic flow, so a ductile metal's real toughness is far higher. The z axis is the plane's normal, so a slab's upper face is (0 0 0 1).", "method": "r²SCAN in VASP 6.6.1 (a patched build), on 12 atoms that are 19.0 Å thick, in a cell of 3.84 × 3.84 Å at 60°, with about 12.5 Å of vacuum once they're apart. The learned potential PET-MAD ranked 3 cuts of the plane's own cell, and searched the lowest for other forms, in 62 relaxations from shakes and bursts of heat. It searched 1 doubled cell and the 2×2 one likewise, for reconstructions and stepped cuts, in 3518 more. r²SCAN then relaxed the starts that are listed, and every value and structure here is DFT's. No atom was added or removed, and a reconstruction of a longer period would be missed. Proposed forms in which a layer peels off were left out, since in a metastable crystal they begin another phase. So were clean faces on which the search's heat or hard shakes had put an atom on another element's site, or sunk one metal below another, which takes diffusion. The slab's middle, with 4 of its atoms, was held as in the crystal. The rest was relaxed on 36 k-points, and the energy is on 100 k-points, with Gaussian smearing of 0.1 eV and, where its faces differ, a dipole correction. A relaxation had that only if the slab has a gap and its two vacuum levels differ by over 1 eV. The closed cell has the same points in the plane, and its cut was opened by lengthening its third vector, with fewer points along that as it opens. All values are from plane waves to 600 eV and the PAW datasets Ga_h and P_h. Stresses were corrected for the basis's Pulay stress. Moments, parallel on each face, were tried on the atoms that lose bonds, in the rigid cut and in any low slab with a gap under 0.6 eV. A magnetic state is given if it's over 4 meV lower, so where moments are just setting in, a traction can be too high by a few per cent of the peak. PBEsol and r²SCAN+rVV10 repeated the key energies, and the traction at r²SCAN's peak, as single points on its structures, strained to their own lattices, but for r²SCAN+rVV10, which is on r²SCAN's. HSE06 repeated the relaxed work on the unstrained structures and 16 k-points, with r²SCAN's change to the finer mesh added. The other functionals had the starting moments of r²SCAN's magnetic states, and tried no others. Bader's charges are from critic2. Neighbours are listed out to 2.88 Å, or to 1.22 times the nearest one's distance if that is more, and gaps are those on the k-mesh. There is no spin–orbit coupling, zero-point motion or temperature.", "known_errors": "On the cases calculated so far, the main method missed its check against published measurements, most of them taken from abstracts or at second hand: Griffith's toughness was off by 31% (0.18 MPa√m) at the median of 37 measured planes of brittle crystals, and too low in 25, and the order was right in 92% of the pairs whose measurements differ by over 30%. The plane of lowest toughness was one that is seen to cleave most readily in 36 of 47 crystals. In a sample of planes, a finer k-mesh or a thicker slab moved the work by under 1%, but by 3% where a face reconstructs deeply. Single points in a second code, our DFT code, on the same structures gave most works within 2%, and all within about 4%. With dispersion a slab still attracts its images: twice the vacuum raised such functionals' works by up to 0.013 J/m², which is 3% of a layered crystal's. A harder search of the wider cells was then added wherever a wider form competes, except in metallic elements, but such a plane may have a still lower one. The traction is that of the cut of the lowest rigid work, and on the learned potential another cut's peak is over 10% lower in 4% of planes.", "doubts": ["Some of these results are doubtful; see the notes after them."], "rigid_work_of_separation_J_per_m2": {"r2SCAN": 3.35, "PBEsol": 3.29, "r2SCAN+rVV10": 3.62}, "relaxed_work_of_separation_J_per_m2": {"r2SCAN": 3.19, "PBEsol": 3.17, "r2SCAN+rVV10": 3.46, "HSE06": 3.33}, "relaxed_work_of_separation_in_a_wider_cell_J_per_m2": {"r2SCAN": 2.27, "PBEsol": 2.12, "r2SCAN+rVV10": 2.54, "HSE06": 2.21}, "agreement_on_the_lowest_work": "The methods span 0.42 J/m², or 18% of their mean size.", "peak_traction_GPa": {"r2SCAN": 21.1, "PBEsol": 20.2, "r2SCAN+rVV10": 21.7}, "agreement_on_the_traction": "The methods span 1.5 GPa, or 7% of their mean size.", "opening_at_the_peak_r2SCAN_ang": 0.6, "Griffith_toughness_r2SCAN_MPa_sqrt_m": [0.6, 0.6], "stiffness_along_the_normal_r2SCAN_GPa": 198, "cut": {"bonds_broken_in_the_cell": "1 Ga–P of 2.37 Å", "outermost_atoms": "1 Ga on the upper face and 1 P on the lower", "gap_between_its_atomic_planes_ang": 2.37, "bonds_broken_per_nm2": 7.8, "rigid_work_per_broken_bond_r2SCAN_eV": 2.67}, "perfect_crystal_r2SCAN": {"space_group": "P6_3mc (186)", "conventional_cell_to_which_the_indices_refer": {"a_ang": 3.843, "c_ang": 6.337, "gamma": 120.0}, "gap_eV": 1.72, "atoms": [{"element": "P", "neighbours_ang": "3 Ga at 2.358, 1 Ga at 2.369", "bader_charge_e": -0.91}, {"element": "Ga", "neighbours_ang": "3 P at 2.358, 1 P at 2.369", "bader_charge_e": 0.91}]}, "rigid_opening_r2SCAN": {"columns": ["opening_ang", "energy_J_per_m2", "traction_GPa", "gap_eV", "largest_moment_muB"], "rows": ["0 | 0.0 | -0.07 | 1.72 | –", "0.15 | 0.095 | 11.5 | 1.67 | –", "0.3 | 0.314 | 17.4 | 1.48 | –", "0.45 | 0.6 | 20.0 | 1.22 | –", "0.6 | 0.911 | 21.1 | 0.95 | –", "0.8 | 1.326 | 20.3 | 0.61 | –", "1.05 | 1.807 | 18.0 | 0.23 | –", "1.4 | 2.366 | 13.6 | 0.0 | –", "1.9 | 2.86 | 6.84 | 0.0 | 0.11", "2.6 | 3.179 | 2.14 | 0.0 | 0.14", "3.6 | 3.298 | 0.38 | 0.0 | 0.16", "apart | 3.347 | – | 0.0 | 0.16"]}, "starts_on_the_coarser_mesh_r2SCAN": [{"start": "the rigid cut", "work_J_per_m2": 3.51}, {"start": "the potential's lowest", "work_J_per_m2": 3.46}, {"start": "a trial of moments", "work_J_per_m2": 3.28}, {"start": "a trial of moments", "work_J_per_m2": 3.19, "ended": "as the one given"}, {"start": "a shake of the best", "work_J_per_m2": 3.19}, {"start": "the potential's lowest", "cells": 4, "cut": "another, which is stepped", "work_J_per_m2": 2.31}, {"start": "the potential's lowest", "cells": 2, "cut": "another, which is stepped", "work_J_per_m2": 2.75}, {"start": "the potential's lowest", "cells": 4, "work_J_per_m2": 2.94}, {"start": "a shake of the best", "cells": 4, "cut": "another, which is stepped", "work_J_per_m2": 2.31}, {"start": "the potential's lowest", "cells": 4, "cut": "another, which is stepped", "work_J_per_m2": 2.27, "ended": "as the one given"}, {"start": "a shake of the best", "cells": 4, "cut": "another, which is stepped", "work_J_per_m2": 2.27}], "relaxed_slab_r2SCAN": {"slab_gap_eV": 0.0, "work_function_eV": {"upper_face": 4.01, "lower_face": 5.49}, "moment_muB_per_cell": 1.39, "outermost_atoms_of_the_upper_face": [{"element": "Ga", "depth_ang": 0.0, "moved_outwards_ang": -0.08, "moved_sideways_ang": 2.22, "neighbours_ang": "3 P at 2.328", "bader_charge_e": 0.66, "moment_muB": 0.15}, {"element": "P", "depth_ang": 0.7, "moved_outwards_ang": 0.02, "moved_sideways_ang": 0.0, "neighbours_ang": "3 Ga at 2.328, 1 Ga at 2.396", "bader_charge_e": -0.88, "moment_muB": 0.02}], "outermost_atoms_of_the_lower_face": [{"element": "P", "depth_ang": 0.0, "moved_outwards_ang": -0.08, "moved_sideways_ang": 2.22, "neighbours_ang": "3 Ga at 2.318", "bader_charge_e": -0.71, "moment_muB": 0.14}, {"element": "Ga", "depth_ang": 0.67, "moved_outwards_ang": 0.05, "moved_sideways_ang": 0.0, "neighbours_ang": "3 P at 2.318, 1 P at 2.417", "bader_charge_e": 0.89, "moment_muB": 0.0}], "structure": {"cell_ang": [[3.843, 0.0, 0.0], [1.921, 3.328, 0.0], [0.0, 0.0, 29.1]], "atoms_ang": ["P -0.002 0.000 6.328", "Ga -1.924 -1.109 6.999", "P -1.924 -1.109 9.416", "Ga -1.924 1.109 10.192", "P -1.924 1.109 12.587", "Ga -1.924 -1.109 13.387", "P -1.924 -1.109 15.756", "Ga -1.924 1.109 16.555", "P -1.924 1.109 18.943", "Ga -1.924 -1.109 19.713", "P -1.924 -1.109 22.109", "Ga -1.924 3.328 22.813"]}}, "slab_in_the_wider_cell_r2SCAN": {"cell": "7.69 × 7.69 Å at 60°", "sort": "a stepped cut, which shares the atoms otherwise between the sides", "slab_gap_eV": 0.29, "ionisation_energy_of_the_highest_filled_level_which_may_be_a_surface_state_eV": {"upper_face": 4.48, "lower_face": 4.75}, "outermost_atoms_of_the_upper_face": [{"element": "Ga", "depth_ang": 0.0, "neighbours_ang": "2 P at 2.287, 1 P at 2.385", "bader_charge_e": 0.78}, {"element": "P", "depth_ang": 0.07, "neighbours_ang": "2 Ga at 2.287, 1 Ga at 2.403", "bader_charge_e": -0.73}, {"element": "P", "depth_ang": 0.17, "neighbours_ang": "3 Ga at 2.385, 1 Ga at 2.409", "bader_charge_e": -0.94}, {"element": "Ga", "depth_ang": 2.46, "neighbours_ang": "2 P at 2.364, 1 P at 2.382, 1 P at 2.403", "bader_charge_e": 0.88}], "outermost_atoms_of_the_lower_face": [{"element": "Ga", "depth_ang": 0.0, "neighbours_ang": "3 P at 2.396", "bader_charge_e": 0.78}, {"element": "P", "depth_ang": 0.94, "neighbours_ang": "3 Ga at 2.331", "bader_charge_e": -0.79}, {"element": "P", "depth_ang": 1.16, "neighbours_ang": "1 Ga at 2.385, 1 Ga at 2.396, 2 Ga at 2.408", "bader_charge_e": -0.89}, {"element": "Ga", "depth_ang": 1.61, "neighbours_ang": "3 P at 2.385, 1 P at 2.531", "bader_charge_e": 0.94}, {"element": "Ga", "depth_ang": 2.03, "neighbours_ang": "1 P at 2.331, 1 P at 2.350, 2 P at 2.408", "bader_charge_e": 0.86}], "structure": {"cell_ang": [[7.686, 0.0, 0.0], [3.843, 6.656, 0.0], [0.0, 0.0, 31.5]], "atoms_ang": ["P -1.918 -1.111 11.844", "P 0.001 2.218 11.611", "P 1.916 -1.113 11.845", "P 3.843 2.225 11.845", "Ga -3.842 -0.001 7.472", "Ga -0.001 4.408 12.569", "Ga 1.897 1.123 12.569", "Ga 3.841 4.438 12.620", "P -2.028 1.046 8.637", "P 0.001 4.561 8.637", "P 2.031 1.046 8.637", "P 3.844 4.437 8.411", "Ga -1.784 -1.189 9.500", "Ga 0.002 2.217 9.080", "Ga 1.786 -1.189 9.500", "Ga 3.843 2.375 9.500", "P -1.921 -1.109 18.124", "P 0.000 2.218 18.124", "P 1.921 -1.109 18.124", "P 3.843 2.218 18.124", "Ga -1.896 1.125 12.569", "Ga -0.004 4.433 18.922", "Ga 1.920 1.110 18.943", "Ga 3.847 4.435 18.918", "P -1.921 1.109 14.956", "P 0.000 4.437 14.956", "P 1.921 1.109 14.956", "P 3.843 4.437 14.956", "Ga -1.921 -1.109 15.756", "Ga 0.000 2.218 15.756", "Ga 1.921 -1.109 15.756", "Ga 3.843 2.218 15.756", "P -1.921 -1.110 24.436", "P -0.209 2.339 24.534", "P 1.921 -1.351 24.533", "P 4.052 2.339 24.533", "Ga -1.920 1.115 18.922", "Ga 1.921 3.167 24.601", "Ga 3.704 0.080 24.601", "Ga 3.982 6.736 24.601", "P -1.921 1.121 21.290", "P -0.010 4.431 21.290", "P 1.922 1.109 21.316", "P 3.855 4.430 21.287", "Ga -1.920 -1.110 22.027", "Ga -0.013 2.226 22.142", "Ga 1.922 -1.125 22.141", "Ga 3.856 2.225 22.141"]}}, "notes_on_the_results": {"doubts": ["The narrow slab relaxed without the dipole correction, though its faces' levels differ by 1.5 eV. With it its ions would move a little, and those levels with them.", "The cut's two faces differ, and charge or a field can pass between them through so thin a slab. The work may then depend on its thickness. The rigid cut has no gap, as is usual for a polar cut, whose work may be much lower with a stepped cut in a larger cell than was searched."]}, "run_times": ["r²SCAN relaxation of the crystal, in VASP (4 atoms): 347 s on 16 vCPUs (AMD EPYC).", "a search of cuts and their faces on the learned potential PET-MAD (12 atoms): 104 s on 16 vCPUs (AMD EPYC).", "r²SCAN relaxation of a slab, in VASP, 6 runs (12 to 24 atoms): 524 to 2,336 s each on 16 vCPUs (AMD EPYC, Intel Xeon).", "r²SCAN trial of moments, in VASP, 3 runs (12 to 24 atoms): 1,274 to 1,507 s each on 16 vCPUs (AMD EPYC).", "r²SCAN relaxation of a slab, from a shake, in VASP (12 atoms): 1,840 s on 16 vCPUs (Intel Xeon).", "r²SCAN single point of the closed cell, in VASP, 2 runs (12 atoms): 39 to 116 s each on 16 vCPUs (AMD EPYC).", "r²SCAN single point of a slab, in VASP, 3 runs (12 atoms): 312 to 1,590 s each on 16 vCPUs (AMD EPYC, Intel Xeon).", "r²SCAN single point of a partly opened cut, in VASP, 10 runs (12 atoms): 172 to 1,769 s each on 16 vCPUs (AMD EPYC, Intel Xeon).", "PBEsol relaxation of the crystal, in VASP (4 atoms): 39 s on 16 vCPUs (AMD EPYC).", "PBEsol single point of the closed cell, in VASP (12 atoms): 41 s on 16 vCPUs (AMD EPYC).", "PBEsol single point of a slab, in VASP, 2 runs (12 atoms): 227 to 258 s each on 16 vCPUs (AMD EPYC).", "PBEsol single point of a partly opened cut, in VASP (12 atoms): 47 s on 16 vCPUs (AMD EPYC).", "r²SCAN+rVV10 single point of the closed cell, in VASP (12 atoms): 104 s on 16 vCPUs (AMD EPYC).", "r²SCAN+rVV10 single point of a slab, in VASP, 2 runs (12 atoms): 1,422 to 2,768 s each on 16 vCPUs (AMD EPYC).", "r²SCAN+rVV10 single point of a partly opened cut, in VASP (12 atoms): 343 s on 16 vCPUs (AMD EPYC).", "HSE06 single point of the closed cell, in VASP (12 atoms): 270 s on 32 vCPUs (AMD EPYC).", "HSE06 single point of a slab, in VASP, 3 runs (12 to 48 atoms): 2,040 to 10,993 s each on 32 vCPUs (AMD EPYC).", "a search of faces in a wider cell on the learned potential PET-MAD, 8 runs (24 to 48 atoms): 763 to 5,900 s each on 16 vCPUs (AMD EPYC, Intel Xeon).", "r²SCAN relaxation of a slab, in VASP, 4 runs (48 atoms): 1,755 to 4,077 s each on 32 vCPUs (AMD EPYC, Intel Xeon).", "r²SCAN trial of moments, in VASP, 4 runs (48 atoms): 1,835 to 3,257 s each on 32 vCPUs (AMD EPYC).", "r²SCAN relaxation of a slab, from a shake, in VASP, 2 runs (48 atoms): 3,125 to 3,452 s each on 32 vCPUs (AMD EPYC, Intel Xeon).", "r²SCAN single point of a slab, in VASP, 4 runs (48 atoms): 640 to 5,301 s each on 32 vCPUs (AMD EPYC, Intel Xeon).", "PBEsol single point of a slab, in VASP, 2 runs (48 atoms): 734 to 1,767 s each on 32 vCPUs (AMD EPYC, Intel Xeon).", "r²SCAN+rVV10 single point of a slab, in VASP, 2 runs (48 atoms): 3,955 to 6,793 s each on 32 vCPUs (AMD EPYC, Intel Xeon).", "r²SCAN phonons and stiffness of the unstrained crystal, in VASP (32 atoms): 7,972 s on 32 vCPUs (Intel Xeon)."]}